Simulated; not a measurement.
{"property": "segregation of a dopant, solute or vacancy to a planar fault", "host": "GaN", "host_structure": "wurtzite", "fault": "I2 stacking fault on (0 0 0 1)", "guest": "interstitial Na, at a charge of +1", "series": ["Interstitials at the I2 stacking fault on (0 0 0 1) in wurtzite GaN"], "definition": "A segregation energy is that of the cell with the guest at a site, less that with it at the reference, 11.7 Å from the fault's middle. A negative one means that the fault binds the guest. The cell has a uniform background of opposite charge, and no free carriers. The record is for this charge alone, which needn't be the stable one. The fault is polar: in r²SCAN an electron's potential energy steps by −0.191 eV across it, as the height rises towards the cation face. So a positive guest lies 0.191 eV higher anywhere above the fault, until free carriers screen the step. Its energies are shifted to count from the crystal on the other side, with the repeated cell's own field taken out. Every method takes r²SCAN's step, so they agree more than they otherwise would.", "method": "r²SCAN, with plane waves and PAW, in a fixed periodic cell of 240 sites, in which the faults lie 26 Å apart and the guest 11.0 Å from its images. The learned potential PET-MAD, which knows no charge, relaxed 32 starts, in the empty spheres and bonds near the fault and far from it. r²SCAN relaxed every atom from 20 starts, among them the potential's lowest forms, shaken and without symmetry. The plane waves faded out smoothly about a cutoff of 510 eV, with Gaussian smearing of 0.01 eV, and energies are taken to zero width. The k-mesh was 2×2×1, shifted off Γ. The DFT code's search for lower electronic states ran on each final structure, and included magnetic ones. HSE06 and PBEsol repeated the main sites as single points on r²SCAN's structures, at 480 and 480 eV. The structures were scaled by 1.000 for PBEsol, which brings the pure host to that functional's own volume. There is no spin–orbit coupling, and no vibration or temperature. Neighbours are listed out to 2.37 Å, or to 1.22 times the nearest one's distance if that is more.", "known_errors": "No segregation energy has been checked against a measurement. Wider or longer cells moved ten guests' energies by 0.003 eV (3%) on average, and at most by 0.019. A search with about three times the starts, and harder shakes, changed one of 32 cases drawn at random by over 0.01 eV: an interstitial H, by 0.08. None of those guests had a lone pair.", "segregation_energy_on_the_lowest_site_found_in_the_fault's_own_layers_eV": {"r2SCAN": 0.958, "HSE06": 0.94, "PBEsol": 0.902}, "agreement": "The methods agree on the sign. They span 0.056, or 6% of their mean size.", "lowest_site_near_the_fault": {"height_ang": -3.94, "segregation_energy_eV": {"r2SCAN": 0.008, "HSE06": 0.001, "PBEsol": 0.012}}, "sites": [{"height_ang": 0.97, "segregation_energy_eV": {"r2SCAN": 1.336}, "r2SCAN": {"neighbours_ang": "1 Ga at 2.196, 3 Ga at 2.201, 3 N at 2.245, 3 N at 2.251", "bader_charge_e": 0.78, "gap_on_a_mesh_that_misses_the_band_edges_eV": 2.73}}, {"height_ang": -0.98, "segregation_energy_eV": {"r2SCAN": 0.958, "HSE06": 0.94, "PBEsol": 0.902}, "r2SCAN": {"neighbours_ang": "4 N at 2.020, 6 Ga at 2.411", "bader_charge_e": 0.77, "gap_on_a_mesh_that_misses_the_band_edges_eV": 2.77}}, {"height_ang": 1.61, "segregation_energy_eV": {"r2SCAN": 1.038}, "r2SCAN": {"neighbours_ang": "4 N at 2.021, 6 Ga at 2.411", "bader_charge_e": 0.77, "gap_on_a_mesh_that_misses_the_band_edges_eV": 2.73}}, {"height_ang": -1.61, "segregation_energy_eV": {"r2SCAN": 1.256}, "r2SCAN": {"neighbours_ang": "1 Ga at 2.192, 3 Ga at 2.202, 3 N at 2.243, 3 N at 2.250", "bader_charge_e": 0.78, "gap_on_a_mesh_that_misses_the_band_edges_eV": 2.78}}, {"height_ang": 3.84, "segregation_energy_eV": {"r2SCAN": 0.195}, "r2SCAN": {"neighbours_ang": "3 N at 2.132, 3 Ga at 2.274, 3 N at 2.397, 3 Ga at 2.570", "bader_charge_e": 0.79, "gap_on_a_mesh_that_misses_the_band_edges_eV": 2.74}}, {"height_ang": -3.94, "segregation_energy_eV": {"r2SCAN": 0.008, "HSE06": 0.001, "PBEsol": 0.012}, "r2SCAN": {"neighbours_ang": "3 N at 2.131, 3 Ga at 2.275, 3 N at 2.394, 3 Ga at 2.568", "bader_charge_e": 0.79, "gap_on_a_mesh_that_misses_the_band_edges_eV": 2.85}}, {"height_ang": 11.62, "segregation_energy_eV": {"r2SCAN": 0.191}, "r2SCAN": {"neighbours_ang": "3 N at 2.131, 3 Ga at 2.276, 3 N at 2.394, 3 Ga at 2.568", "bader_charge_e": 0.79, "gap_on_a_mesh_that_misses_the_band_edges_eV": 2.83}}, {"height_ang": -11.72, "role": "the reference", "stands_at_eV": 0.0, "r2SCAN": {"neighbours_ang": "3 N at 2.131, 3 Ga at 2.275, 3 N at 2.394, 3 Ga at 2.568", "bader_charge_e": 0.79, "gap_on_a_mesh_that_misses_the_band_edges_eV": 2.88}}], "clean_fault_r2SCAN": {"energy_mJ_per_m2": 52.3, "expansion_along_the_normal_ang": 0.009, "volume_for_each_site_ang3": 11.38}, "perfect_crystal_r2SCAN": {"space_group": "P6_3mc (186)", "unstrained_cell_to_which_the_indices_refer": {"a_ang": 3.184, "b_ang": 3.184, "c_ang": 5.184, "alpha": 90.0, "beta": 90.0, "gamma": 120.0}, "bulk_modulus_at_fixed_shape_and_sites_GPa": 197, "unstrained_gap_eV": 2.37}, "structures_r2SCAN": {"about": "The atoms are those nearest the guest, in Å from it, with z along the fault's normal.", "cell_ang": [[9.551, -5.514, 0.0], [0.0, 11.029, 0.0], [-1.592, -0.919, 25.93]], "at_a_height_of_-0.98_ang": ["Na 0.000 0.000 0.000", "N 0.000 0.000 -2.018", "N -1.647 0.951 0.683", "N 0.000 -1.902 0.683", "N 1.647 0.951 0.683", "Ga -1.700 -0.981 1.399", "Ga 0.000 1.962 1.399", "Ga 1.699 -0.981 1.399", "Ga -1.699 0.981 -1.404", "Ga 0.000 -1.962 -1.404", "Ga 1.699 0.981 -1.404"], "at_the_reference": ["Na 0.000 0.000 0.000", "N -1.623 -0.937 1.014", "N 0.000 1.874 1.014", "N 1.623 -0.937 1.014", "Ga -1.756 -1.014 -1.032", "Ga 0.000 2.028 -1.032", "Ga 1.756 -1.014 -1.032", "N 1.574 0.908 -1.558", "N 0.000 -1.817 -1.558", "N -1.574 0.909 -1.558", "Ga 1.652 0.954 1.720", "Ga 0.000 -1.907 1.720", "Ga -1.652 0.954 1.720"]}, "run_times": ["r²SCAN relaxation of the perfect crystal, in the DFT code (4 atoms): 12 s on 8 vCPUs (AMD EPYC).", "r²SCAN relaxation of a fault, with single points of it and of the perfect crystal, in the DFT code, 2 runs (20 to 40 atoms): 42 to 134 s each on 16 vCPUs (AMD EPYC).", "a search of a guest's sites and forms on the learned potential PET-MAD (240 atoms): 165 s on 16 vCPUs (Intel Xeon).", "r²SCAN runs of the wide cell without a guest, in the DFT code, 2 runs (240 atoms): 90 to 125 s each on 16 vCPUs (AMD EPYC, Intel Xeon).", "r²SCAN relaxation and single point of a guest at one site, in the DFT code, 20 runs (241 atoms): 339 to 1,666 s each on 16 vCPUs (AMD EPYC, Intel Xeon).", "HSE06 single points on r²SCAN's structures, in the DFT code (241 atoms): 2,597 s on 32 vCPUs (Intel Xeon).", "PBEsol search for the perfect crystal's volume, in the DFT code (4 atoms): 4 s on 8 vCPUs (AMD EPYC).", "PBEsol single points on r²SCAN's structures, in the DFT code, 3 runs (241 atoms): 279 to 471 s each on 16 vCPUs (AMD EPYC 9755, Intel Xeon)."]}